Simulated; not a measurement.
{"material": "Cmcm TiSi₂(001) on Pn-3m Ag₂O(110)", "family": "metals on semiconductors and insulators", "design": {"substrate": "Ag2O", "film": "TiSi2 Cmcm", "fit": 1}, "method": "One abrupt interface between two stoichiometric slabs in vacuum, at 0 K, with the film strained to the substrate. Indices are on the axes of each space group's standard setting. Each crystal was relaxed beforehand in r²SCAN+rVV10 in VASP. The learned potential PET-MAD ranked its faces and endings, and with D3 chose the arrangement, and but for magnetic metals and some other magnets set the film's thinning and inner displacements and each slab's far face, which DFT holds as they are. r²SCAN+rVV10 in our DFT code (PAW, 480 eV, dipole correction) relaxed up to 6 Å on each side of the interface, and the same atoms of each slab alone, for up to three pairs of endings. The values are those of the pair with the highest work of separation less the cost of its two cuts, which is the potential's less what the bare slabs gain in DFT. Band edges are those of the unstrained bulk crystals in HSE06, plus any spin–orbit shift from r²SCAN in VASP, lined up by the atoms' potentials in each slab's middle, and followed to the interface along any field there.", "check_against_measurements": {"summary": "The barriers were compared with published measurements on 249 pairs, whatever face was measured and with a pair's two barriers related by its measured gap, and were 0.45 eV off for electrons and 0.53 for holes (root mean square), with the largest misses on wide gaps. Their differences between two substrates under one metal beat predicting none, though for electrons only narrowly without the gaps of over 5 eV, but those between two metals on one substrate didn't: they were 0.44 eV off against 0.38, though 70% of those measured at 0.2 eV or more had the right sign. The works were compared with those of 62 pairs, mostly from liquid drops on ceramics or glass and then raised by 28% (the median by which the solid metals' calculated surface energies exceed their liquids' measured surface tensions), and were 0.76 J/m² too high on average, most of all on nitrides, SiC and diamond, and their differences were worse than predicting none (1.04 against 0.54 J/m²). The dipole is unchecked. Where two metals' barriers were calculated to differ by 0.65 eV or more, the measured difference was typically a third of that, so a ranking of metals is the calculation's, and may not hold in real contacts. The 25 electron barriers that were calculated at 0.6 eV or less, with 1.5 eV or more for holes, were 0.5 eV too low on average. About a fifth of the library was added after this comparison: most of its magnets, ordered alloys and semimetals, every crystal of over 24 atoms, and those with Pr, Nd or a noble gas. Eleven electron barriers with those metals, seven of them Cr's, were then 0.77 eV off, or 0.43 without Cr on BN, which was 2.2 eV too low. Three more were stopped unfinished.", "properties": {"electron barrier": {"bar": "missed, with an error in a change of substrate of 0.63 eV, against a bar of 0.40 and 1.31 for predicting no change", "least_change_taken_as_resolved": "0.65 eV"}, "hole barrier": {"bar": "missed, with an error in a change of substrate of 0.80 eV, against a bar of 0.40 and 1.71 for predicting no change", "least_change_taken_as_resolved": "0.8 eV"}}, "failed": {"a barrier's change between two metals on one substrate": "an error of 0.44 eV, against a bar of 0.40 and 0.38 for predicting no change", "work of separation": "an error in a change of 1.04 J/m², against a bar of 0.45 and 0.54 for predicting no change"}}, "known_limit": "Against measurements of liquid metals on crystals with a gap, this method's works of separation did worse than predicting no change. They are those of ideal, clean faces, and can be many times the measured ones, above all on diamond, SiC and nitrides.", "warnings": ["Nothing tests how far the two crystals would react in time, or whether this interface could be grown. Other faces, endings or oxygen contents can give very different values."], "caution": "Some of these results are doubtful; see the notes after them.", "substrate": {"formula": "Ag2O", "space_group": "Pn-3m", "lattice_lengths_A": [4.729, 4.729, 4.729], "face": "(110)", "cells_in_the_ending": 1, "outer_planes_before_relaxing": "Ag, Ag₂O₂ at 1.7 Å (the cut goes through a plane of Ag₂, and leaves it partly filled, with Ag)", "on_the_relaxed_bare_face": "each element's outermost atom lies at a depth of 0.0 Å for Ag and 0.5 Å for O", "hse06_gap_eV": 1.03, "r2scan_rvv10_gap_without_spin_orbit_coupling_eV": 0.24, "spin_orbit_coupling_included": true, "bare_ionisation_energy_eV": 5.41, "bare_electron_affinity_eV": 4.38}, "film": {"formula": "TiSi2", "space_group": "Cmcm", "lattice_lengths_A": [3.522, 13.501, 3.563], "face": "(001)", "cells_in_the_ending": 1, "outer_planes_before_relaxing": "TiSi₂, TiSi₂ at 1.8 Å", "on_the_relaxed_bare_face": "each element's outermost atom lies at a depth of 0.0 Å for Si and 0.2 Å for Ti", "note": "The lattice lengths are the unstrained crystal's, and the bare levels the strained film's.", "bare_work_function_eV": 4.52}, "fit": "4 cells of TiSi₂(001) on 3 of Ag₂O(110), with [310] along [1-11], in 94.9 Å² and 210 atoms; the film is strained by +4.4% and −4.5% in the plane and −0.1% along its normal", "values": {"electron_barrier_eV": 0.08, "hole_barrier_eV": 0.95, "work_of_separation_J_per_m2": 3.63, "shortest_distance_across_A": 1.64, "interface_dipole_eV": 0.06}, "standard_errors": {"electron_barrier_eV": 0.2, "hole_barrier_eV": 0.2, "interface_dipole_eV": 0.2}, "definitions": {"electron_barrier_eV": "The substrate's conduction edge less the Fermi level.", "hole_barrier_eV": "The Fermi level less the substrate's valence edge.", "work_of_separation_J_per_m2": "The energy to part the interface into two relaxed slabs, with the film still strained.", "shortest_distance_across_A": "The shortest distance between an atom of the substrate and one of the film.", "interface_dipole_eV": "How far joining raises the film's levels against the substrate's, from where a common vacuum level puts them.", "standard_errors": "Rough allowances for tied endings, a field in a slab, charge in r²SCAN's bands or a semimetal's gap on the k-mesh. They aren't statistical, and leave out the method's own error."}, "search": ["the learned potential PET-MAD, with D3's dispersion, relaxed 32 placings, and has a work of separation of 3.86 J/m² for this one", "Ag₂O ends, before relaxing and in one cell of its face, in Ag, Ag₂O₂ at 1.7 Å (the cut goes through a plane of Ag₂, and leaves it partly filled, with Ag)", "TiSi₂ ends, before relaxing and in one cell of its face, in TiSi₂, TiSi₂ at 1.8 Å"], "other_endings": [], "bonding": "shortest distance across 1.64 Å (Si–O, the film's atom first); contacts within 1.17 times their covalent radii and 0.7 Å of both atoms' shortest: Si–O 5.3 per nm² at 1.64–1.71 Å, Ti–O 8.4 per nm² at 1.78–2.16 Å, Si–Ag 8.4 per nm² at 2.55–2.85 Å, Ti–Ag 1.1 per nm² at 2.72 Å", "structure": {"cell_A": [[4.729, 6.687, 0.0], [-9.457, 6.687, 0.0], [0.0, 0.0, 48.0]], "symbols": "Ag Ag Ag O O Ag Ag Ag Ag O O Ag Ag Ag Ag O O Ag Ag Ag Ag O O Ag Ag Ag Ag O O Ag Ag Ag Ag O O Ag Ag Ag Ag O O Ag Ag Ag Ag O O Ag Ag Ag Ag O O Ag Ag Ag Ag O O Ag Ag Ag Ag O O Ag Ag Ag Ag O O Ag Ag Ag Ag O O Ag Ag Ag Ag O O Ag Ag Ag Ag O O Ag Ag Ag Ag O O Ag Ag Ag Ag O O Ag Ag Ag Ag O O Ag Ag Ag Ag O O Ag Ag Ag Ag O O Ag Ag Ag Ag O O Ag Ti Si Si Ti Si Si Ti Si Si Ti Si Si Ti Si Si Ti Si Si Ti Si Si Ti Si Si Ti Si Si Ti Si Si Ti Si Si Ti Si Si Ti Si Si Ti Si Si Ti Si Si Ti Si Si Ti Si Si Ti Si Si Ti Si Si Ti Si Si Ti Si Si Ti Si Si Ti Si Si Ti Si Si Ti Si Si Ti Si Si Ti Si Si Ti Si Si", "substrate_atoms": 126, "positions_from_the_learned_potential_A": [[-2.58, 6.7, 7.07], [-0.88, 8.52, 8.01], [-5.6, 4.88, 8.0], [-4.64, 6.7, 7.74], [-2.2, 10.05, 7.82], [-3.38, 10.05, 9.48], [-3.72, 6.69, 9.65], [-5.87, 5.02, 11.19], [-1.14, 8.37, 11.18], [-4.64, 10.04, 11.13], [-2.35, 6.7, 11.21], [-3.55, 6.69, 12.87], [-3.55, 10.03, 12.87], [-1.18, 8.36, 14.54], [-5.91, 5.02, 14.54], [-4.73, 6.69, 14.54], [-2.36, 10.03, 14.54], [-3.55, 10.03, 16.21], [-3.55, 6.69, 16.21], [-5.91, 5.02, 17.88], [-1.18, 8.36, 17.88], [-4.73, 10.03, 17.88], [-2.36, 6.69, 17.88], [-3.55, 6.69, 19.55], [-3.55, 10.03, 19.55], [-1.18, 8.36, 21.22], [-5.91, 5.02, 21.22], [-4.73, 6.69, 21.22], [-2.36, 10.03, 21.22], [-3.55, 10.03, 22.9], [-3.55, 6.69, 22.9], [-6.07, 5.28, 24.72], [-1.2, 8.47, 24.4], [-4.51, 9.95, 24.74], [-2.38, 6.75, 24.55], [-3.44, 7.0, 26.34], [-2.89, 9.98, 26.19], [-0.92, 8.4, 27.35], [-5.6, 4.47, 27.74], [-3.95, 6.97, 28.39], [-2.59, 9.04, 29.28], [-3.88, 11.74, 27.96], [-7.31, 6.7, 7.07], [-5.61, 8.52, 8.01], [-5.6, 11.57, 8.0], [-9.36, 6.7, 7.74], [-6.93, 10.05, 7.82], [1.35, 3.36, 9.48], [-8.45, 6.69, 9.65], [-5.87, 11.71, 11.19], [-5.86, 8.37, 11.18], [0.09, 3.36, 11.13], [-7.08, 6.7, 11.21], [-8.28, 6.69, 12.87], [1.18, 3.34, 12.87], [-5.91, 8.36, 14.54], [3.55, 5.02, 14.54], [0.0, 0.0, 14.54], [2.36, 3.34, 14.54], [1.18, 3.34, 16.21], [-8.28, 6.69, 16.21], [3.55, 5.02, 17.88], [-5.91, 8.36, 17.88], [0.0, 3.34, 17.88], [-7.09, 6.69, 17.88], [-8.28, 6.69, 19.55], [1.18, 3.34, 19.55], [-5.91, 8.36, 21.22], [3.55, 5.02, 21.22], [0.0, 0.0, 21.22], [2.36, 3.34, 21.22], [1.18, 3.34, 22.9], [-8.28, 6.69, 22.9], [-5.78, 11.6, 24.74], [-5.89, 8.41, 24.85], [-0.01, 3.33, 24.54], [-7.35, 6.93, 24.77], [-8.83, 7.29, 26.25], [1.54, 3.4, 26.1], [-6.5, 7.07, 27.85], [-6.09, 9.8, 28.12], [4.08, 7.01, 27.97], [-0.07, 2.49, 29.18], [2.41, 5.58, 27.46], [2.15, 6.7, 7.07], [-0.88, 1.83, 8.01], [-0.87, 4.88, 8.0], [0.09, 6.7, 7.74], [-2.2, 3.36, 7.82], [-3.38, 3.36, 9.48], [1.01, 6.69, 9.65], [-1.14, 5.02, 11.19], [-1.14, 1.69, 11.18], [-4.64, 3.36, 11.13], [2.38, 6.7, 11.21], [1.18, 6.69, 12.87], [-3.55, 3.34, 12.87], [-1.18, 1.67, 14.54], [-1.18, 5.02, 14.54], [0.0, 6.69, 14.54], [-2.36, 3.34, 14.54], [-3.55, 3.34, 16.21], [1.18, 6.69, 16.21], [-1.18, 5.02, 17.88], [-1.18, 1.67, 17.88], [0.0, 10.03, 17.88], [2.36, 6.69, 17.88], [1.18, 6.69, 19.55], [-3.55, 3.34, 19.55], [-1.18, 1.67, 21.22], [-1.18, 5.02, 21.22], [0.0, 6.69, 21.22], [-2.36, 3.34, 21.22], [-3.55, 3.34, 22.9], [1.18, 6.69, 22.9], [-1.26, 5.0, 24.23], [-1.16, 1.63, 24.29], [-4.9, 3.59, 24.39], [2.45, 6.58, 24.53], [1.22, 7.72, 25.94], [-3.45, 3.85, 25.97], [-1.19, 2.87, 27.03], [-0.34, 5.56, 26.75], [0.51, 6.49, 29.03], [-2.45, 1.73, 29.39], [-2.61, 4.98, 28.26], [-4.25, 10.32, 40.75], [0.59, 2.54, 40.93], [2.69, 4.7, 40.78], [0.75, 4.29, 39.03], [-4.3, 12.14, 39.03], [-6.16, 9.79, 39.07], [-4.28, 10.3, 37.24], [0.82, 2.46, 37.26], [2.68, 4.76, 37.26], [0.77, 4.28, 35.51], [-4.3, 12.14, 35.51], [-6.18, 9.81, 35.51], [-4.27, 10.31, 33.76], [0.85, 2.46, 33.78], [2.67, 4.78, 33.74], [0.75, 4.32, 32.06], [-4.31, 12.17, 31.87], [-6.1, 9.84, 32.0], [-4.06, 10.17, 30.27], [1.27, 2.75, 30.14], [2.79, 4.71, 30.19], [4.02, 6.97, 40.75], [-0.59, 5.88, 40.93], [1.51, 8.04, 40.78], [-0.43, 7.64, 39.03], [-0.75, 2.11, 39.03], [2.12, 6.45, 39.07], [4.0, 6.95, 37.24], [-0.37, 5.8, 37.26], [1.5, 8.1, 37.26], [-0.41, 7.62, 35.51], [-0.75, 2.1, 35.51], [2.1, 6.46, 35.51], [4.01, 6.94, 33.76], [-0.39, 5.79, 33.75], [1.51, 8.08, 33.74], [-0.48, 7.63, 32.04], [-0.61, 2.05, 31.99], [2.13, 6.47, 31.89], [-0.75, 0.58, 29.76], [-0.75, 5.78, 29.96], [0.91, 7.8, 30.0], [-1.89, 3.63, 40.75], [-1.78, 9.22, 40.93], [-4.4, 4.7, 40.78], [-1.62, 10.98, 39.03], [-1.93, 5.45, 39.03], [-3.79, 3.1, 39.07], [-1.91, 3.61, 37.24], [-1.55, 9.15, 37.26], [-4.41, 4.76, 37.26], [-1.59, 10.96, 35.51], [-1.94, 5.45, 35.51], [-3.82, 3.12, 35.51], [-1.89, 3.59, 33.77], [-1.52, 9.15, 33.79], [-4.41, 4.78, 33.72], [-1.59, 10.97, 32.05], [-1.97, 5.43, 31.98], [-3.77, 3.12, 32.02], [-1.68, 3.4, 30.28], [-1.13, 9.29, 30.11], [-4.37, 4.55, 30.18], [-3.07, 6.97, 40.75], [-7.69, 5.88, 40.93], [-5.58, 8.04, 40.78], [-7.53, 7.64, 39.03], [-3.12, 8.79, 39.03], [-4.98, 6.45, 39.07], [-3.09, 6.95, 37.24], [-7.46, 5.8, 37.26], [-5.59, 8.1, 37.26], [-7.5, 7.62, 35.51], [-3.12, 8.79, 35.51], [-5.0, 6.46, 35.51], [-3.09, 6.95, 33.76], [-7.5, 5.8, 33.73], [-5.58, 8.09, 33.72], [-7.55, 7.65, 31.99], [-3.05, 8.79, 32.05], [-4.99, 6.45, 31.82], [-3.2, 7.2, 29.99], [-7.46, 5.8, 30.09], [-5.85, 8.23, 30.13]], "relaxed_positions_A": [[-2.58, 6.7, 7.07], [-0.88, 8.52, 8.01], [-5.6, 4.88, 8.0], [-4.64, 6.7, 7.74], [-2.2, 10.05, 7.82], [-3.38, 10.05, 9.48], [-3.72, 6.69, 9.65], [-5.87, 5.02, 11.19], [-1.14, 8.37, 11.18], [-4.64, 10.04, 11.13], [-2.35, 6.7, 11.21], [-3.55, 6.69, 12.87], [-3.55, 10.03, 12.87], [-1.18, 8.36, 14.54], [-5.91, 5.02, 14.54], [-4.73, 6.69, 14.54], [-2.36, 10.03, 14.54], [-3.55, 10.03, 16.21], [-3.55, 6.69, 16.21], [-5.91, 5.02, 17.88], [-1.18, 8.36, 17.88], [-4.73, 10.03, 17.88], [-2.36, 6.69, 17.88], [-3.55, 6.69, 19.55], [-3.55, 10.03, 19.55], [-1.18, 8.36, 21.22], [-5.91, 5.02, 21.22], [-4.73, 6.69, 21.22], [-2.36, 10.03, 21.22], [-3.55, 10.03, 22.9], [-3.55, 6.69, 22.9], [-6.08, 5.14, 24.5], [-1.31, 8.37, 24.38], [-4.64, 10.0, 24.63], [-2.52, 6.69, 24.66], [-4.26, 6.57, 26.1], [-2.99, 9.99, 26.08], [-1.37, 8.04, 27.23], [-5.48, 4.19, 27.56], [-3.32, 7.11, 28.12], [-2.62, 9.18, 29.3], [-3.75, 11.72, 27.98], [-7.31, 6.7, 7.07], [-5.61, 8.52, 8.01], [-5.6, 11.57, 8.0], [-9.36, 6.7, 7.74], [-6.93, 10.05, 7.82], [1.35, 3.36, 9.48], [-8.45, 6.69, 9.65], [-5.87, 11.71, 11.19], [-5.86, 8.37, 11.18], [0.09, 3.36, 11.13], [-7.08, 6.7, 11.21], [-8.28, 6.69, 12.87], [1.18, 3.34, 12.87], [-5.91, 8.36, 14.54], [3.55, 5.02, 14.54], [0.0, 0.0, 14.54], [2.36, 3.34, 14.54], [1.18, 3.34, 16.21], [-8.28, 6.69, 16.21], [3.55, 5.02, 17.88], [-5.91, 8.36, 17.88], [0.0, 3.34, 17.88], [-7.09, 6.69, 17.88], [-8.28, 6.69, 19.55], [1.18, 3.34, 19.55], [-5.91, 8.36, 21.22], [3.55, 5.02, 21.22], [0.0, 0.0, 21.22], [2.36, 3.34, 21.22], [1.18, 3.34, 22.9], [-8.28, 6.69, 22.9], [-5.86, 11.7, 24.65], [-5.94, 8.39, 24.63], [-0.04, 3.37, 24.5], [-7.32, 6.83, 24.72], [-8.74, 7.24, 26.27], [1.59, 3.31, 26.05], [-6.29, 6.88, 27.96], [-6.03, 9.72, 28.06], [4.1, 6.97, 27.96], [-0.06, 2.47, 29.17], [2.41, 5.52, 27.45], [2.15, 6.7, 7.07], [-0.88, 1.83, 8.01], [-0.87, 4.88, 8.0], [0.09, 6.7, 7.74], [-2.2, 3.36, 7.82], [-3.38, 3.36, 9.48], [1.01, 6.69, 9.65], [-1.14, 5.02, 11.19], [-1.14, 1.69, 11.18], [-4.64, 3.36, 11.13], [2.38, 6.7, 11.21], [1.18, 6.69, 12.87], [-3.55, 3.34, 12.87], [-1.18, 1.67, 14.54], [-1.18, 5.02, 14.54], [0.0, 6.69, 14.54], [-2.36, 3.34, 14.54], [-3.55, 3.34, 16.21], [1.18, 6.69, 16.21], [-1.18, 5.02, 17.88], [-1.18, 1.67, 17.88], [0.0, 10.03, 17.88], [2.36, 6.69, 17.88], [1.18, 6.69, 19.55], [-3.55, 3.34, 19.55], [-1.18, 1.67, 21.22], [-1.18, 5.02, 21.22], [0.0, 6.69, 21.22], [-2.36, 3.34, 21.22], [-3.55, 3.34, 22.9], [1.18, 6.69, 22.9], [-1.26, 5.07, 24.13], [-1.21, 1.67, 24.39], [-4.9, 3.43, 24.41], [2.34, 6.66, 24.6], [1.04, 7.74, 26.08], [-3.26, 3.85, 25.83], [-1.21, 2.68, 27.11], [-0.32, 5.34, 26.71], [0.43, 6.61, 28.98], [-2.45, 1.74, 29.41], [-2.59, 4.93, 28.23], [-4.23, 10.35, 40.83], [0.61, 2.56, 41.02], [2.71, 4.73, 40.87], [0.77, 4.32, 39.11], [-4.28, 12.17, 39.11], [-6.14, 9.82, 39.16], [-4.26, 10.33, 37.33], [0.84, 2.49, 37.35], [2.7, 4.79, 37.35], [0.79, 4.3, 35.59], [-4.28, 12.16, 35.59], [-6.16, 9.84, 35.59], [-4.24, 10.34, 33.81], [0.83, 2.49, 33.83], [2.7, 4.81, 33.79], [0.77, 4.33, 32.09], [-4.28, 12.21, 31.95], [-6.1, 9.86, 32.02], [-4.08, 10.22, 30.32], [1.2, 2.71, 30.21], [2.73, 4.74, 30.17], [4.04, 7.0, 40.83], [-0.57, 5.91, 41.02], [1.53, 8.07, 40.87], [-0.42, 7.67, 39.11], [-0.73, 2.14, 39.11], [2.14, 6.48, 39.16], [4.02, 6.98, 37.33], [-0.35, 5.83, 37.35], [1.52, 8.13, 37.35], [-0.39, 7.65, 35.59], [-0.73, 2.13, 35.59], [2.12, 6.49, 35.59], [4.04, 6.97, 33.82], [-0.4, 5.82, 33.8], [1.53, 8.13, 33.78], [-0.44, 7.66, 32.08], [-0.58, 2.04, 32.01], [2.09, 6.51, 31.91], [-0.71, 0.53, 29.75], [-0.66, 5.76, 29.99], [0.81, 7.93, 29.94], [-1.87, 3.66, 40.83], [-1.76, 9.25, 41.02], [-4.38, 4.73, 40.87], [-1.6, 11.01, 39.11], [-1.91, 5.48, 39.11], [-3.78, 3.13, 39.16], [-1.89, 3.64, 37.33], [-1.53, 9.17, 37.35], [-4.39, 4.79, 37.35], [-1.57, 10.99, 35.59], [-1.92, 5.48, 35.59], [-3.8, 3.15, 35.59], [-1.85, 3.62, 33.81], [-1.52, 9.18, 33.85], [-4.39, 4.81, 33.77], [-1.58, 11.03, 32.1], [-1.93, 5.46, 31.97], [-3.76, 3.17, 32.01], [-1.66, 3.41, 30.28], [-1.19, 9.37, 30.18], [-4.49, 4.63, 30.12], [-3.05, 7.0, 40.83], [-7.67, 5.91, 41.02], [-5.56, 8.07, 40.87], [-7.51, 7.67, 39.11], [-3.1, 8.82, 39.11], [-4.96, 6.48, 39.16], [-3.07, 6.98, 37.33], [-7.44, 5.83, 37.35], [-5.57, 8.13, 37.35], [-7.48, 7.65, 35.59], [-3.1, 8.82, 35.59], [-4.98, 6.49, 35.59], [-3.05, 6.97, 33.81], [-7.49, 5.84, 33.81], [-5.55, 8.13, 33.77], [-7.52, 7.68, 32.03], [-2.98, 8.81, 32.05], [-4.95, 6.5, 31.86], [-3.15, 7.26, 29.89], [-7.47, 5.84, 30.17], [-5.75, 8.2, 30.16]], "largest_force_eV_per_A": 0.029}, "notes_on_the_results": {"warnings": ["Ag₂O's bare levels, and so the dipole, are those of its partly filled plane, and may be far from a real surface's. So may the line-up, where the crystals hardly bond.", "The Fermi level has reached r²SCAN's own conduction band, whose carriers hold it back, so the barriers are less sure. The edges are read just behind the relaxed atoms.", "The joined cell has rearranged, moving an atom of O in Ag₂O by 2.9 Å, and another search could end elsewhere.", "The crystals have begun to react or mix, and the values include that. These atoms have lost at least half of their shortest bonds to their own crystal, and are bonded to the other: 1 Ag of Ag₂O (from O to Ti), 3 Ag of Ag₂O (from O to Si) and 4 O of Ag₂O (from Ag to Si).", "Alone, the slab of Ag₂O has rearranged, moving an atom of Ag by 1.9 Å. Its bare levels are that slab's, and the work is measured against it."]}, "run_times": ["structure search with the learned potential PET-MAD and D3 (210 atoms): 698 s on 16 vCPUs (AMD EPYC).", "r²SCAN+rVV10 potentials and edges of a bulk crystal in our DFT code (6 atoms): 4 s on 16 vCPUs (AMD EPYC).", "HSE06 band edges of a bulk crystal in our DFT code (6 atoms): 6 s on 16 vCPUs (AMD EPYC).", "r²SCAN+rVV10 relaxation of a slab in our DFT code, 3 runs (84 to 210 atoms): 88 to 1,878 s each on 16 vCPUs (Intel Xeon).", "r²SCAN+rVV10 single point of a slab in our DFT code (210 atoms): 499 s on 60 vCPUs (Intel Xeon).", "r²SCAN+rVV10 single point of a slab in our DFT code, 2 runs (84 to 126 atoms): 79 to 409 s each on 16 vCPUs (Intel Xeon)."]}